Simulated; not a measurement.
{"material": "amorphous As₄₃Se₅₇", "family": "chalcogenide glasses", "design": {"Ge": 0, "As": 43, "Sb": 0, "Si": 0, "Ga": 0, "chalcogens": {"Se": 100}}, "nominal_atomic_percent": {"As": 43, "Se": 57.0}, "method": "One small cell of this glass, which a learned potential quenched from the melt. r²SCAN-D3 in the DFT code relaxed the atoms without spin, in a cell whose volume the potential had set, and HSE06 was run on the result. A gap lies between a cell's highest filled and lowest empty levels at Γ. The gap without tail states leaves about four orbitals per hundred atoms out of each band. The formation energy is from the elements' crystals, with no correction. The quench is many orders of magnitude faster than any real melt's, and the glass has no hydrogen or pores, so a deposited film may be denser or lighter. This composition may crystallise or unmix when it is really melted. In tests r²SCAN-D3 lowered the potential's resting cells by 20 to 75 meV/atom, so the potential's structures are approximate.", "check_against_measurements": "None of these values has been checked against measurements.", "atoms_in_the_cell": {"As": 34, "Se": 45}, "shows_crystalline_order": false, "formation_energy_ev_per_atom": -0.036, "r2scan_gap_ev": 1.17, "r2scan_gap_without_tail_states_ev": 1.745, "hse06_gap_ev": 1.645, "hse06_gap_without_tail_states_ev": 2.241, "relaxation": {"converged": true, "steps": 20, "energy_change_ev": -1.758, "largest_force_left_ev_per_angstrom": 0.068}, "structure_from_the_learned_potential": {"cubic_cell_side_angstrom": 13.366, "positions_angstrom": {"As": [[3.135, 1.206, 1.063], [8.163, 0.856, 1.323], [11.551, 2.366, 4.093], [10.152, 2.549, 9.774], [3.523, 5.216, 12.509], [11.011, 0.408, 7.338], [11.902, 8.729, 0.336], [2.999, 11.502, 12.877], [5.312, 10.385, 9.307], [1.856, 10.366, 2.743], [8.253, 12.821, 9.369], [10.515, 6.242, 11.586], [0.597, 11.932, 8.892], [4.14, 0.051, 3.055], [7.143, 6.462, 12.947], [6.333, 7.561, 7.067], [10.793, 2.89, 0.501], [0.019, 4.317, 6.039], [3.844, 2.106, 4.505], [3.666, 5.076, 7.742], [2.858, 1.817, 8.235], [12.761, 9.005, 10.299], [0.658, 7.498, 4.546], [9.607, 7.682, 8.742], [0.273, 5.456, 1.001], [5.792, 7.531, 11.08], [1.302, 12.941, 0.674], [7.905, 9.185, 3.738], [7.147, 2.48, 4.614], [1.471, 2.66, 11.781], [9.8, 11.184, 1.23], [12.124, 9.834, 6.527], [7.881, 5.859, 3.489], [0.885, 2.923, 9.343]], "Se": [[8.052, 9.481, 1.348], [0.758, 7.777, 0.439], [2.686, 8.815, 4.405], [1.541, 9.833, 9.599], [0.489, 11.518, 6.514], [10.505, 2.762, 7.384], [0.289, 0.555, 12.079], [9.539, 7.468, 4.214], [5.493, 1.586, 6.179], [4.358, 2.32, 10.041], [3.888, 10.38, 1.442], [4.477, 0.031, 12.831], [2.799, 12.923, 9.045], [3.7, 7.613, 12.26], [9.852, 0.847, 12.95], [5.422, 3.289, 3.123], [1.703, 5.177, 9.152], [7.621, 4.637, 5.573], [2.112, 12.516, 3.923], [5.352, 4.312, 9.345], [8.98, 2.992, 2.117], [6.135, 7.534, 3.541], [7.146, 9.694, 7.883], [7.642, 6.226, 8.616], [0.293, 2.047, 5.267], [9.157, 12.733, 2.967], [13.205, 4.432, 12.178], [11.668, 10.097, 2.322], [11.24, 0.383, 9.757], [11.286, 10.296, 8.768], [12.489, 10.522, 12.168], [6.275, 9.87, 11.48], [12.566, 2.029, 1.918], [1.844, 5.409, 4.883], [7.867, 1.809, 9.734], [13.354, 7.773, 6.866], [11.632, 4.761, 4.405], [2.583, 4.889, 1.347], [11.155, 5.892, 9.283], [8.801, 12.855, 7.016], [9.399, 8.32, 11.072], [8.524, 4.872, 11.755], [4.093, 7.458, 8.02], [5.83, 12.724, 9.146], [5.645, 4.689, 0.124]]}}, "structure_relaxed_by_dft": {"cubic_cell_side_angstrom": 13.366, "positions_angstrom": {"As": [[3.448, 1.278, 0.77], [8.597, 0.608, 0.818], [11.742, 2.191, 3.952], [10.152, 2.543, 9.938], [3.499, 5.323, 12.685], [10.746, 0.935, 7.033], [12.107, 8.686, 0.508], [3.101, 11.515, 12.78], [5.361, 10.244, 9.147], [1.723, 10.793, 2.986], [8.372, 12.722, 9.396], [10.664, 6.275, 11.906], [0.655, 12.097, 8.765], [4.199, 0.115, 2.856], [7.085, 6.225, 12.92], [6.373, 7.279, 7.071], [11.473, 2.308, 0.282], [12.709, 4.815, 5.918], [4.364, 2.245, 4.059], [3.538, 5.007, 7.409], [2.674, 2.007, 8.069], [13.237, 9.023, 10.417], [0.327, 8.12, 4.577], [9.37, 7.827, 9.183], [0.418, 5.362, 1.267], [5.717, 7.32, 11.095], [1.501, 13.123, 0.505], [7.463, 9.067, 3.831], [7.529, 2.328, 4.864], [1.708, 2.956, 11.628], [9.506, 10.782, 1.146], [11.601, 10.008, 6.914], [7.658, 5.767, 3.864], [0.708, 2.963, 9.318]], "Se": [[8.07, 8.898, 1.495], [0.877, 7.788, 1.111], [2.465, 9.226, 4.669], [1.776, 10.056, 9.387], [13.199, 11.779, 6.49], [9.99, 3.181, 7.622], [0.536, 0.814, 11.899], [8.991, 7.515, 4.948], [5.664, 1.181, 5.834], [4.372, 2.179, 9.76], [3.643, 10.483, 1.577], [4.777, 13.248, 12.685], [2.785, 12.988, 8.056], [4.127, 7.615, 12.935], [10.72, 0.071, 13.102], [6.381, 2.705, 2.745], [1.273, 5.146, 8.41], [6.971, 4.519, 5.778], [2.208, 12.924, 4.066], [4.741, 4.507, 9.436], [9.514, 2.62, 1.759], [5.791, 7.333, 3.695], [6.846, 9.622, 7.347], [7.604, 6.234, 8.951], [0.234, 2.599, 5.549], [8.727, 12.407, 2.711], [0.12, 4.72, 12.224], [11.568, 10.207, 2.3], [11.343, 0.513, 9.344], [11.467, 10.28, 9.318], [12.954, 10.418, 12.384], [6.503, 9.602, 11.174], [13.195, 2.201, 2.002], [1.14, 5.853, 4.628], [7.962, 1.555, 10.3], [12.976, 8.026, 6.918], [10.994, 4.457, 4.133], [2.735, 4.897, 1.589], [11.141, 6.18, 9.542], [8.696, 13.012, 7.006], [9.383, 8.296, 11.616], [8.77, 4.751, 11.964], [4.011, 7.351, 7.792], [5.956, 12.545, 9.178], [5.661, 4.247, 12.901]]}}, "run_times": ["a learned potential's quench at 0.5 K/ps in LAMMPS, 4 melts to a run, 4 runs (400 atoms): 5,788 to 6,072 s each on 4 vCPUs (AMD EPYC).", "a learned potential's quench of 6 small cells in LAMMPS (79 atoms): 266 s on 4 vCPUs (AMD EPYC).", "r²SCAN-D3 relaxation, 6 runs (79 atoms): 131 to 376 s each on 16 vCPUs (AMD EPYC, Intel Xeon).", "r²SCAN-D3 single point, 6 runs (79 atoms): 8 to 22 s each on 16 vCPUs (AMD EPYC, Intel Xeon).", "HSE06 single point, 6 runs (79 atoms): 29 to 71 s each on 16 vCPUs (AMD EPYC, Intel Xeon)."]}